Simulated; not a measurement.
{"material": "Fm-3m TbAs(100) on P2₁/c HfO₂(111)", "family": "metals on semiconductors and insulators", "design": {"substrate": "HfO2", "film": "TbAs", "fit": 1}, "method": "One abrupt interface between two stoichiometric slabs in vacuum, at 0 K, with the film strained to the substrate. Indices are on the axes of each space group's standard setting. Each crystal was relaxed beforehand in r²SCAN+rVV10 in VASP. The learned potential PET-MAD ranked its faces and endings, and with D3 chose the arrangement, and but for magnetic metals and some other magnets set the film's thinning and inner displacements and each slab's far face, which DFT holds as they are. r²SCAN+rVV10 in our DFT code (PAW, 480 eV, dipole correction) relaxed up to 6 Å on each side of the interface, and the same atoms of each slab alone, for up to three pairs of endings. The values are those of the pair with the highest work of separation less the cost of its two cuts, which is the potential's less what the bare slabs gain in DFT. Band edges are those of the unstrained bulk crystals in HSE06, plus any spin–orbit shift from r²SCAN in VASP, lined up by the atoms' potentials in each slab's middle, and followed to the interface along any field there.", "check_against_measurements": {"summary": "The barriers were compared with published measurements on 249 pairs, whatever face was measured and with a pair's two barriers related by its measured gap, and were 0.45 eV off for electrons and 0.53 for holes (root mean square), with the largest misses on wide gaps. Their differences between two substrates under one metal beat predicting none, though for electrons only narrowly without the gaps of over 5 eV, but those between two metals on one substrate didn't: they were 0.44 eV off against 0.38, though 70% of those measured at 0.2 eV or more had the right sign. The works were compared with those of 62 pairs, mostly from liquid drops on ceramics or glass and then raised by 28% (the median by which the solid metals' calculated surface energies exceed their liquids' measured surface tensions), and were 0.76 J/m² too high on average, most of all on nitrides, SiC and diamond, and their differences were worse than predicting none (1.04 against 0.54 J/m²). The dipole is unchecked. Where two metals' barriers were calculated to differ by 0.65 eV or more, the measured difference was typically a third of that, so a ranking of metals is the calculation's, and may not hold in real contacts. The 25 electron barriers that were calculated at 0.6 eV or less, with 1.5 eV or more for holes, were 0.5 eV too low on average. About a fifth of the library was added after this comparison: most of its magnets, ordered alloys and semimetals, every crystal of over 24 atoms, and those with Pr, Nd or a noble gas. Eleven electron barriers with those metals, seven of them Cr's, were then 0.77 eV off, or 0.43 without Cr on BN, which was 2.2 eV too low. Three more were stopped unfinished.", "properties": {"electron barrier": {"bar": "missed, with an error in a change of substrate of 0.63 eV, against a bar of 0.40 and 1.31 for predicting no change", "least_change_taken_as_resolved": "0.65 eV"}, "hole barrier": {"bar": "missed, with an error in a change of substrate of 0.80 eV, against a bar of 0.40 and 1.71 for predicting no change", "least_change_taken_as_resolved": "0.8 eV"}}, "failed": {"a barrier's change between two metals on one substrate": "an error of 0.44 eV, against a bar of 0.40 and 0.38 for predicting no change", "work of separation": "an error in a change of 1.04 J/m², against a bar of 0.45 and 0.54 for predicting no change"}}, "known_limit": "Against measurements of liquid metals on crystals with a gap, this method's works of separation did worse than predicting no change. They are those of ideal, clean faces, and can be many times the measured ones, above all on diamond, SiC and nitrides. Where our DFT code holds a lanthanide's 4f shell in the core, it uses pslibrary's PAW files with an added f projector. That projector was set by agreement with VASP, so a repeat in VASP isn't wholly independent.", "warnings": ["The 4f electrons of Tb are held in the core, as for a trivalent atom, by pslibrary's PAW files with an added f projector that was set by agreement with VASP.", "Nothing tests how far the two crystals would react in time, or whether this interface could be grown. Other faces, endings or oxygen contents can give very different values."], "caution": "Some of these results are doubtful; see the notes after them.", "substrate": {"formula": "HfO2", "space_group": "P2_1/c", "lattice_lengths_A": [5.093, 5.17, 5.267], "face": "(111)", "cells_in_the_ending": 1, "outer_planes_before_relaxing": "O₂, O₂ at 0.6 Å, Hf₃ at 1.1 Å, Hf at 1.3 Å", "on_the_relaxed_bare_face": "each element's outermost atom lies at a depth of 0.0 Å for O and 0.9 Å for Hf", "hse06_gap_eV": 5.67, "r2scan_rvv10_gap_without_spin_orbit_coupling_eV": 4.57, "spin_orbit_coupling_included": true, "bare_ionisation_energy_eV": 8.06, "bare_electron_affinity_eV": 2.4}, "film": {"formula": "TbAs", "space_group": "Fm-3m", "lattice_lengths_A": [5.824, 5.824, 5.824], "face": "(100)", "cells_in_the_ending": 1, "outer_planes_before_relaxing": "TbAs, TbAs at 2.9 Å", "on_the_relaxed_bare_face": "each element's outermost atom lies at a depth of 0.0 Å for As and 0.2 Å for Tb", "note": "The lattice lengths are the unstrained crystal's, and the bare levels the strained film's.", "bare_work_function_eV": 3.96}, "fit": "6 cells of TbAs(100) on 2 of HfO₂(111), with [011] along [10-1], in 97.4 Å² and 216 atoms; the film is strained by −0.1% and −4.3% in the plane and +0.8% along its normal", "values": {"electron_barrier_eV": 1.53, "hole_barrier_eV": 4.13, "work_of_separation_J_per_m2": 1.08, "shortest_distance_across_A": 2.24, "interface_dipole_eV": 0.03}, "standard_errors": {}, "definitions": {"electron_barrier_eV": "The substrate's conduction edge less the Fermi level.", "hole_barrier_eV": "The Fermi level less the substrate's valence edge.", "work_of_separation_J_per_m2": "The energy to part the interface into two relaxed slabs, with the film still strained.", "shortest_distance_across_A": "The shortest distance between an atom of the substrate and one of the film.", "interface_dipole_eV": "How far joining raises the film's levels against the substrate's, from where a common vacuum level puts them."}, "search": ["the learned potential PET-MAD, with D3's dispersion, relaxed 32 placings, and has a work of separation of 1.12 J/m² for this one", "HfO₂ ends, before relaxing and in one cell of its face, in O₂, O₂ at 0.6 Å, Hf₃ at 1.1 Å, Hf at 1.3 Å", "TbAs ends, before relaxing and in one cell of its face, in TbAs, TbAs at 2.9 Å", "the potential has no spin, and was given Y in place of Tb"], "other_endings": [], "bonding": "shortest distance across 2.24 Å (Tb–O, the film's atom first); contacts within 1.17 times their covalent radii and 0.7 Å of both atoms' shortest: Tb–O 7.2 per nm² at 2.24–2.65 Å, As–Hf 4.1 per nm² at 2.84–3.25 Å", "structure": {"cell_A": [[4.178, 6.707, 0.0], [-10.337, 6.707, 0.0], [0.0, 0.0, 43.2]], "symbols": "O O O O Hf Hf Hf Hf O O O O O O O O Hf Hf Hf Hf O O O O O O O O Hf Hf Hf Hf O O O O O O O O Hf Hf Hf Hf O O O O O O O O Hf Hf Hf Hf O O O O O O O O Hf Hf Hf Hf O O O O O O O O Hf Hf Hf Hf O O O O O O O O Hf Hf Hf Hf O O O O O O O O Hf Hf Hf Hf O O O O O O O O Hf Hf Hf Hf O O O O O O O O Hf Hf Hf Hf O O O O O O O O Hf Hf Hf Hf O O O O O O O O Hf Hf Hf Hf O O O O O O O O Hf Hf Hf Hf O O O O Tb As Tb As Tb As Tb As Tb As Tb As Tb As Tb As Tb As Tb As Tb As Tb As Tb As Tb As Tb As Tb As Tb As Tb As Tb As Tb As Tb As Tb As Tb As Tb As", "substrate_atoms": 168, "positions_from_the_learned_potential_A": [[-4.29, 8.12, 6.63], [-7.19, 8.81, 6.89], [-2.01, 6.27, 6.94], [1.47, 5.43, 7.14], [3.31, 6.42, 7.57], [-7.52, 6.84, 7.64], [-5.31, 9.34, 7.82], [1.73, 3.39, 7.9], [-6.69, 10.98, 8.23], [-0.32, 3.4, 8.27], [-5.61, 7.57, 8.75], [-8.55, 8.25, 8.88], [-0.54, 5.86, 9.41], [3.81, 6.52, 9.61], [1.66, 4.09, 9.83], [-5.29, 9.81, 10.03], [-0.35, 4.08, 10.34], [-6.78, 11.27, 10.47], [-8.84, 7.26, 10.62], [-4.97, 7.73, 10.74], [-0.0, 2.0, 11.06], [-6.95, 7.68, 11.26], [-1.89, 5.28, 11.47], [2.54, 5.98, 11.72], [-7.28, 10.24, 12.18], [0.25, 4.25, 12.44], [-5.04, 8.6, 12.67], [-8.91, 7.53, 12.84], [-7.01, 8.5, 13.21], [-0.06, 2.28, 13.29], [2.09, 4.95, 13.44], [-1.29, 5.45, 13.52], [0.61, 6.42, 13.89], [-6.34, 12.05, 14.07], [1.79, 2.99, 14.29], [-1.02, 3.71, 14.55], [-0.51, 1.23, 14.99], [-6.41, 8.66, 15.25], [-1.35, 6.31, 15.48], [2.04, 5.24, 15.66], [-6.4, 12.91, 16.02], [0.55, 6.7, 16.1], [-4.56, 9.37, 16.25], [-7.94, 9.86, 16.33], [-6.05, 10.83, 16.7], [0.42, 3.05, 16.88], [-4.86, 7.41, 17.11], [-7.68, 8.12, 17.36], [0.09, 5.65, 17.8], [-2.72, 6.36, 18.06], [2.33, 4.02, 18.29], [-4.62, 9.65, 18.47], [0.36, 3.91, 18.83], [-6.11, 11.11, 18.91], [-8.13, 7.07, 19.06], [-4.26, 7.56, 19.15], [0.72, 1.83, 19.51], [-6.23, 7.46, 19.69], [-1.18, 5.11, 19.92], [3.27, 5.83, 20.18], [-6.54, 10.06, 20.68], [0.99, 4.05, 20.88], [-4.32, 8.38, 21.14], [-8.17, 7.35, 21.34], [-6.27, 8.32, 21.7], [0.68, 2.1, 21.69], [2.8, 4.77, 21.85], [-0.6, 5.28, 21.92], [1.27, 6.25, 22.23], [-5.65, 11.97, 22.56], [-7.8, 9.55, 22.86], [-0.4, 3.5, 22.86], [0.34, 1.14, 23.47], [-5.52, 8.39, 23.72], [-0.61, 5.99, 23.99], [2.67, 5.13, 24.06], [-2.62, 5.95, 24.42], [1.26, 6.64, 24.32], [-0.8, 2.5, 24.56], [-7.52, 9.91, 24.95], [-5.52, 10.8, 25.31], [0.79, 3.31, 25.45], [-4.02, 7.04, 25.57], [-7.06, 8.14, 25.72], [-1.21, 1.41, 6.63], [0.07, 8.81, 6.89], [-9.27, 6.27, 6.94], [-5.79, 5.43, 7.14], [-3.95, 6.42, 7.57], [-0.26, 6.84, 7.64], [-2.23, 2.63, 7.82], [-1.34, 10.1, 7.9], [-3.61, 4.27, 8.23], [-3.4, 10.11, 8.27], [1.65, 7.57, 8.75], [-1.29, 8.25, 8.88], [-7.8, 5.86, 9.41], [-3.44, 6.52, 9.61], [-5.6, 4.09, 9.83], [-2.21, 3.1, 10.03], [-3.43, 10.79, 10.34], [-3.7, 4.56, 10.47], [-1.58, 7.26, 10.62], [2.29, 7.73, 10.74], [-3.08, 8.71, 11.06], [0.3, 7.68, 11.26], [-4.97, 11.99, 11.47], [-4.71, 5.98, 11.72], [-4.2, 3.53, 12.18], [-2.83, 10.95, 12.44], [-1.96, 1.9, 12.67], [-1.65, 7.53, 12.84], [0.25, 8.5, 13.21], [-3.14, 8.99, 13.29], [-5.16, 4.95, 13.44], [-4.37, 12.15, 13.52], [-6.65, 6.42, 13.89], [-3.26, 5.34, 14.07], [-1.29, 9.7, 14.29], [-4.1, 10.42, 14.55], [-3.59, 7.94, 14.99], [0.85, 8.66, 15.25], [-8.61, 6.31, 15.48], [-5.22, 5.24, 15.66], [-3.32, 6.2, 16.02], [-6.71, 6.7, 16.1], [-1.48, 2.66, 16.25], [-0.69, 9.86, 16.33], [-2.97, 4.12, 16.7], [-2.66, 9.75, 16.88], [2.4, 7.41, 17.11], [-0.42, 8.12, 17.36], [-7.17, 5.65, 17.8], [-5.8, 13.07, 18.06], [-4.93, 4.02, 18.29], [-1.54, 2.94, 18.47], [-2.72, 10.62, 18.83], [-3.03, 4.4, 18.91], [-0.88, 7.07, 19.06], [-1.18, 0.86, 19.15], [-2.36, 8.53, 19.51], [1.03, 7.46, 19.69], [-4.26, 11.82, 19.92], [-3.99, 5.83, 20.18], [-3.49, 3.4, 20.63], [-2.15, 10.77, 20.93], [-1.23, 1.67, 21.1], [-0.95, 7.37, 21.3], [0.94, 8.36, 21.55], [-2.45, 8.81, 21.77], [-4.5, 4.8, 21.88], [-7.84, 5.26, 22.01], [-6.0, 6.23, 22.4], [-2.6, 5.29, 22.48], [-0.59, 9.54, 22.75], [-3.44, 10.22, 23.09], [-2.76, 7.82, 23.54], [-2.61, 1.79, 23.51], [-7.89, 6.03, 24.13], [-4.58, 5.03, 24.16], [-5.74, 12.75, 24.46], [-6.0, 6.63, 24.64], [-3.8, 9.14, 24.81], [-4.14, 2.95, 24.74], [-2.29, 3.92, 24.97], [-1.89, 9.54, 25.51], [2.99, 7.25, 25.41], [0.47, 7.91, 25.7], [-3.04, 3.22, 36.42], [-1.62, 9.37, 36.57], [-1.62, 9.37, 33.61], [-3.03, 3.22, 33.58], [-3.04, 3.22, 30.66], [1.81, 7.14, 30.65], [-1.62, 9.34, 27.74], [-3.07, 3.33, 27.85], [0.41, 0.99, 36.42], [1.82, 7.14, 36.57], [1.82, 7.13, 33.61], [0.41, 0.99, 33.58], [0.4, 0.97, 30.67], [-5.06, 11.61, 30.7], [1.77, 7.29, 27.58], [0.44, 0.91, 27.86], [-6.48, 5.46, 36.42], [-5.07, 11.61, 36.57], [-5.07, 11.61, 33.61], [-6.48, 5.46, 33.58], [-6.48, 5.46, 30.64], [-1.62, 9.38, 30.71], [-5.07, 11.54, 27.77], [-6.49, 5.46, 27.6], [-0.95, 6.58, 36.42], [-3.71, 6.02, 36.57], [-3.71, 6.02, 33.61], [-0.95, 6.58, 33.58], [-0.95, 6.57, 30.63], [-0.25, 3.77, 30.67], [-3.78, 6.12, 27.8], [-1.03, 6.46, 27.76], [2.5, 4.34, 36.42], [-0.27, 3.78, 36.57], [-0.27, 3.78, 33.61], [2.5, 4.34, 33.58], [2.5, 4.35, 30.64], [-7.15, 8.26, 30.77], [-0.16, 3.77, 27.74], [2.54, 4.37, 27.71], [-4.39, 8.81, 36.42], [-7.16, 8.25, 36.57], [-7.16, 8.25, 33.61], [-4.39, 8.81, 33.58], [-4.38, 8.83, 30.69], [-3.73, 6.04, 30.72], [-7.17, 8.19, 27.9], [-4.38, 8.89, 27.88]], "relaxed_positions_A": [[-4.29, 8.12, 6.63], [-7.19, 8.81, 6.89], [-2.01, 6.27, 6.94], [1.47, 5.43, 7.14], [3.31, 6.42, 7.57], [-7.52, 6.84, 7.64], [-5.31, 9.34, 7.82], [1.73, 3.39, 7.9], [-6.69, 10.98, 8.23], [-0.32, 3.4, 8.27], [-5.61, 7.57, 8.75], [-8.55, 8.25, 8.88], [-0.54, 5.86, 9.41], [3.81, 6.52, 9.61], [1.66, 4.09, 9.83], [-5.29, 9.81, 10.03], [-0.35, 4.08, 10.34], [-6.78, 11.27, 10.47], [-8.84, 7.26, 10.62], [-4.97, 7.73, 10.74], [-0.0, 2.0, 11.06], [-6.95, 7.68, 11.26], [-1.89, 5.28, 11.47], [2.54, 5.98, 11.72], [-7.28, 10.24, 12.18], [0.25, 4.25, 12.44], [-5.04, 8.6, 12.67], [-8.91, 7.53, 12.84], [-7.01, 8.5, 13.21], [-0.06, 2.28, 13.29], [2.09, 4.95, 13.44], [-1.29, 5.45, 13.52], [0.61, 6.42, 13.89], [-6.34, 12.05, 14.07], [1.79, 2.99, 14.29], [-1.02, 3.71, 14.55], [-0.51, 1.23, 14.99], [-6.41, 8.66, 15.25], [-1.35, 6.31, 15.48], [2.04, 5.24, 15.66], [-6.4, 12.91, 16.02], [0.55, 6.7, 16.1], [-4.56, 9.37, 16.25], [-7.94, 9.86, 16.33], [-6.05, 10.83, 16.7], [0.42, 3.05, 16.88], [-4.86, 7.41, 17.11], [-7.68, 8.12, 17.36], [0.09, 5.65, 17.8], [-2.72, 6.36, 18.06], [2.33, 4.02, 18.29], [-4.62, 9.65, 18.47], [0.36, 3.91, 18.83], [-6.11, 11.11, 18.91], [-8.13, 7.07, 19.06], [-4.26, 7.56, 19.15], [0.72, 1.83, 19.51], [-6.23, 7.46, 19.69], [-1.18, 5.11, 19.92], [3.27, 5.83, 20.18], [-6.54, 10.06, 20.65], [0.99, 4.06, 20.85], [-4.32, 8.42, 21.12], [-8.17, 7.36, 21.31], [-6.27, 8.32, 21.72], [0.68, 2.11, 21.7], [2.81, 4.76, 21.86], [-0.6, 5.28, 21.94], [1.28, 6.24, 22.23], [-5.65, 11.98, 22.54], [-7.79, 9.55, 22.84], [-0.39, 3.51, 22.86], [0.33, 1.14, 23.46], [-5.48, 8.38, 23.68], [-0.62, 6.02, 23.96], [2.68, 5.14, 24.03], [-2.62, 5.96, 24.42], [1.26, 6.64, 24.33], [-0.82, 2.5, 24.56], [-7.55, 9.99, 25.05], [-5.49, 10.82, 25.28], [0.75, 3.36, 25.42], [-4.02, 7.05, 25.55], [-7.04, 8.19, 25.67], [-1.21, 1.41, 6.63], [0.07, 8.81, 6.89], [-9.27, 6.27, 6.94], [-5.79, 5.43, 7.14], [-3.95, 6.42, 7.57], [-0.26, 6.84, 7.64], [-2.23, 2.63, 7.82], [-1.34, 10.1, 7.9], [-3.61, 4.27, 8.23], [-3.4, 10.11, 8.27], [1.65, 7.57, 8.75], [-1.29, 8.25, 8.88], [-7.8, 5.86, 9.41], [-3.44, 6.52, 9.61], [-5.6, 4.09, 9.83], [-2.21, 3.1, 10.03], [-3.43, 10.79, 10.34], [-3.7, 4.56, 10.47], [-1.58, 7.26, 10.62], [2.29, 7.73, 10.74], [-3.08, 8.71, 11.06], [0.3, 7.68, 11.26], [-4.97, 11.99, 11.47], [-4.71, 5.98, 11.72], [-4.2, 3.53, 12.18], [-2.83, 10.95, 12.44], [-1.96, 1.9, 12.67], [-1.65, 7.53, 12.84], [0.25, 8.5, 13.21], [-3.14, 8.99, 13.29], [-5.16, 4.95, 13.44], [-4.37, 12.15, 13.52], [-6.65, 6.42, 13.89], [-3.26, 5.34, 14.07], [-1.29, 9.7, 14.29], [-4.1, 10.42, 14.55], [-3.59, 7.94, 14.99], [0.85, 8.66, 15.25], [-8.61, 6.31, 15.48], [-5.22, 5.24, 15.66], [-3.32, 6.2, 16.02], [-6.71, 6.7, 16.1], [-1.48, 2.66, 16.25], [-0.69, 9.86, 16.33], [-2.97, 4.12, 16.7], [-2.66, 9.75, 16.88], [2.4, 7.41, 17.11], [-0.42, 8.12, 17.36], [-7.17, 5.65, 17.8], [-5.8, 13.07, 18.06], [-4.93, 4.02, 18.29], [-1.54, 2.94, 18.47], [-2.72, 10.62, 18.83], [-3.03, 4.4, 18.91], [-0.88, 7.07, 19.06], [-1.18, 0.86, 19.15], [-2.36, 8.53, 19.51], [1.03, 7.46, 19.69], [-4.26, 11.82, 19.92], [-3.99, 5.83, 20.18], [-3.5, 3.39, 20.61], [-2.15, 10.77, 20.91], [-1.23, 1.69, 21.08], [-0.95, 7.37, 21.28], [0.94, 8.36, 21.55], [-2.45, 8.82, 21.79], [-4.5, 4.81, 21.89], [-7.84, 5.27, 22.02], [-5.99, 6.24, 22.36], [-2.6, 5.29, 22.46], [-0.58, 9.55, 22.73], [-3.42, 10.24, 23.08], [-2.76, 7.81, 23.52], [-2.62, 1.78, 23.5], [-7.89, 6.08, 24.08], [-4.59, 5.04, 24.12], [-5.73, 12.76, 24.47], [-6.0, 6.65, 24.66], [-3.81, 9.15, 24.83], [-4.15, 2.95, 24.74], [-2.29, 3.93, 24.92], [-1.89, 9.53, 25.48], [2.99, 7.25, 25.39], [0.49, 7.93, 25.67], [-3.02, 3.26, 36.42], [-1.61, 9.41, 36.58], [-1.61, 9.41, 33.62], [-3.02, 3.26, 33.59], [-3.03, 3.25, 30.67], [1.83, 7.17, 30.63], [-1.61, 9.39, 27.75], [-3.05, 3.36, 27.78], [0.42, 1.03, 36.42], [1.83, 7.17, 36.58], [1.84, 7.17, 33.62], [0.42, 1.03, 33.59], [0.42, 1.01, 30.67], [-5.05, 11.64, 30.69], [1.8, 7.3, 27.58], [0.47, 0.94, 27.77], [-6.47, 5.5, 36.42], [-5.06, 11.65, 36.58], [-5.06, 11.64, 33.62], [-6.47, 5.5, 33.59], [-6.46, 5.49, 30.68], [-1.61, 9.41, 30.7], [-5.04, 11.59, 27.78], [-6.47, 5.49, 27.52], [-0.93, 6.61, 36.42], [-3.7, 6.06, 36.58], [-3.7, 6.05, 33.62], [-0.93, 6.62, 33.59], [-0.93, 6.61, 30.64], [-0.24, 3.81, 30.66], [-3.75, 6.14, 27.81], [-1.01, 6.52, 27.71], [2.51, 4.38, 36.42], [-0.25, 3.82, 36.58], [-0.25, 3.82, 33.62], [2.51, 4.38, 33.59], [2.51, 4.39, 30.66], [-7.14, 8.29, 30.76], [-0.18, 3.82, 27.74], [2.56, 4.38, 27.66], [-4.38, 8.85, 36.42], [-7.15, 8.29, 36.58], [-7.14, 8.29, 33.62], [-4.38, 8.85, 33.59], [-4.37, 8.86, 30.7], [-3.71, 6.07, 30.71], [-7.14, 8.2, 27.91], [-4.36, 8.92, 27.82]], "largest_force_eV_per_A": 0.068}, "notes_on_the_results": {"warnings": ["TbAs has few states at its Fermi level, which its faces, strain or doping can therefore move, and it's calculated without spin–orbit coupling."]}, "run_times": ["structure search with the learned potential PET-MAD and D3 (216 atoms): 474 s on 16 vCPUs (AMD EPYC).", "r²SCAN+rVV10 potentials and edges of a bulk crystal in our DFT code (12 atoms): 13 s on 16 vCPUs (AMD EPYC).", "HSE06 band edges of a bulk crystal in our DFT code (12 atoms): 9 s on 16 vCPUs (AMD EPYC).", "r²SCAN+rVV10 relaxation of a slab in our DFT code, 3 runs (48 to 216 atoms): 25 to 976 s each on 16 vCPUs (AMD EPYC, Intel Xeon).", "r²SCAN+rVV10 single point of a slab in our DFT code, 2 runs (168 to 216 atoms): 320 to 658 s each on 60 vCPUs (Intel Xeon).", "r²SCAN+rVV10 single point of a slab in our DFT code (48 atoms): 32 s on 16 vCPUs (AMD EPYC)."]}